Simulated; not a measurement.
{"reaction": "Ni(tmeda)Cl2 + HI → Ni(tmeda)ClI + HCl", "what": "Protolysis in the gas: the I of HI takes the place of Cl on Ni, and that leaves with its H.", "abbreviations": {"tmeda": "tetramethylethylenediamine, C6H16N2"}, "about": "One reaction of two uncharged molecules in the gas. The first is a precursor for atomic layer or chemical vapour deposition, a fragment of one or the product of its earlier exchanges, and the other a co-reactant, etchant, by-product or radical that it may meet. Such reactions run where doses overlap, and are only analogues of those on a surface. The reaction was listed by rule, so the same pair may react faster in another way, and its molecules may never have been made. Each is taken as a monomer, though some, such as BH3 and many of Al's, dimerise. Formulas show which atoms are joined, and no multiple bonds.", "method": {"program": "PySCF 2.15.1, in Gaussian basis sets with density fitting. Elements beyond Kr have scalar-relativistic core potentials, and lighter ones no relativity.", "search": "The learned potential OrbMol-v2 searched each molecule's shapes, conformers and spins. It sought the path from random guesses with the bonds half made, and by drawing the free molecules together, and followed each saddle down on both sides. Isomers of one complex are taken to interconvert freely.", "structures": "The lowest few forms of each molecule and the lowest path's saddles were relaxed in ωB97X-D3(BJ), in def2-TZVP with def2-SVP on C and H. So were that path's intermediates, and the reactants' complex and the deepest one where the potential binds them by over 34 kJ/mol, in one whole spin. That functional also gave the harmonic vibrations (by finite differences), the dipoles, the Mayer bond orders and the Hirshfeld charges, whose free atoms are spherical, spin-restricted Hartree–Fock ones.", "energies": "Single points on those structures in def2-TZVPD, with no counterpoise correction. ωB97M-V is the main method, and each molecule has the spin that is lowest in it. Open shells are unrestricted, and so is a singlet saddle, pair's complex or molecule with a partly filled d shell, where ωB97X-D3(BJ) finds that lower. Those states were tested for stability only in that functional, from which the others start. The d⁰ molecules of Cr, Ru and Os were tested too, unless a doubt says otherwise, but are taken as open shells only where all four functionals prefer that by 8 kJ/mol or more, since exact exchange favours it. Other singlet molecules are restricted and untested. r²SCAN has no exact exchange, and usually puts barriers too low. Spin–orbit coupling is left out, but for the levels of free O, OH and halogen atoms, which are from separate first-order PBE0 runs in our DFT code.", "thermal_terms": "Ideal gases at 1 bar, of rigid rotors with unscaled harmonic vibrations, each in one conformer. The entropy of modes under about 100 cm⁻¹ is damped by Grimme's formula. All the methods share these terms.", "rates": "Transition-state theory from the free reactants over each saddle, with Eckart's tunnelling. That is in series with their meeting, as hard spheres 5 Å across, and with the products' parting, by detailed balance with such a meeting (or for a single product, with its falling apart at kT/h). They're forward rates, in the limit of high pressure, with any complex in a steady state. An error of 10 kJ/mol changes one eightfold at 300 °C. The shared entropies' error can be tenfold too, and isn't in the spread."}, "known_errors": ["Against measurements on small molecules, ωB97M-V missed three of our five marks. Its reaction enthalpies are off by 7 kJ/mol on average (8%) in 27 cases with no transition metal, which passed, and by 20 (24%) in 14 with one, which missed. Its 16 rates of abstraction are off threefold on average, which passed. Its 12 other rates are off twentyfold, and their changes between like cases by 106%, which missed. The worst are its only two of transition metals: Ti(NMe2)4 with NH3 is ten million times too slow, for no known reason, and Fe(CO)4 with H2, which changes spin, 20,000 times too fast. Its 20 activation energies are off by 7 kJ/mol (42%), which missed. In that order CCSD(T), which lacks that Ti case, is off by 6%, 16%, elevenfold, eightfold and 21%. Four more cases have no calculated rate. Nearly all the rates are of silanes and germanes, and none is of Mo, W, Ru, Rh or Ir, nor of an exchange between centres, a silylation, an addition to an oxo or a transfer of O.", "In 47 random cases with a rate, most of them small, a separate search from other random starts gave one over ten times higher in 1 (2%), by 300,000 times, and over ten times lower in 2.", "DFT refines only the potential's lowest saddle for a stage, unless that fails. "], "molecules": {"Ni(tmeda)Cl2": {"spin": "triplet", "reacting_bonds": ["Ni–Cl 2.21 Å, order 0.83"], "charges_e": ["Ni +0.28"], "dipole_D": 8.09, "symmetry_number": 2}, "HI": {"spin": "singlet", "reacting_bonds": ["H–I 1.61 Å, order 0.99"], "dipole_D": 0.51, "symmetry_number": 1}, "Ni(tmeda)ClI": {"spin": "triplet", "reacting_bonds": ["Ni–I 2.52 Å, order 0.90"], "charges_e": ["Ni +0.24"], "dipole_D": 8.64, "symmetry_number": 1}, "HCl": {"spin": "singlet", "reacting_bonds": ["H–Cl 1.28 Å, order 0.99"], "dipole_D": 1.26, "symmetry_number": 1}}, "reaction_enthalpy_at_298_K_kJ_mol": {"ωB97M-V": -15.5, "PW6B95-D3(BJ)": -17.8, "PBE0-D3(BJ)": -19.7, "r²SCAN-D4": -15.1, "range": "4.6 kJ/mol, 27% of their mean size", "signs": "agree"}, "of_which_zero_point_kJ_mol": 2.7, "reaction_entropy_at_298_K_J_mol_K": -1.0, "ωB97M-V_reaction_free_energy_at_1_bar_kJ_mol": {"100 °C": -14.9, "200 °C": -14.4, "300 °C": -13.9, "400 °C": -13.4}, "paths": [{"whole_spin": "triplet", "tries": 176, "path": "The lowest found. A lower one may exist.", "stages": [{"saddle_between": "the reactants' complex and the products' complex, by descents on the potential, whose saddle is like this one", "imaginary_mode_cm-1": "283i", "enthalpy_over_the_free_reactants_at_298_K_kJ_mol": {"ωB97M-V": -4.8, "PW6B95-D3(BJ)": -15.3, "PBE0-D3(BJ)": -20.3, "r²SCAN-D4": -24.7, "range": "19.9 kJ/mol, 122% of their mean size", "signs": "agree"}, "of_which_zero_point_kJ_mol": -1.5, "entropy_at_298_K_J_mol_K": -159.3, "parting": ["Ni–Cl 2.41 Å, order 0.51", "H–I 1.84 Å, order 0.53"], "forming": ["Ni–I 2.83 Å, order 0.46", "H–Cl 1.59 Å, order 0.39"], "charge_on_the_first_reactants_atoms_e": 0.09, "spin_on_them": 1.93, "structure_Å": "Ni 0.00 0.00 0.00; C 2.94 -0.81 -0.44; H 2.85 -1.24 0.56; H 3.68 -1.39 -1.03; H 3.30 0.22 -0.32; N 1.65 -0.79 -1.14; C 1.83 -0.10 -2.44; H 0.89 -0.09 -2.99; H 2.62 -0.60 -3.03; H 2.14 0.94 -2.25; C 1.14 -2.16 -1.37; H 1.91 -2.78 -1.85; H 0.28 -2.07 -2.05; C 0.71 -2.78 -0.05; H 1.57 -2.86 0.63; H 0.34 -3.81 -0.22; N -0.33 -1.97 0.62; C -0.25 -2.14 2.08; H -1.04 -1.55 2.56; H 0.72 -1.78 2.45; H -0.38 -3.21 2.35; C -1.68 -2.38 0.16; H -2.42 -1.69 0.58; H -1.74 -2.31 -0.93; H -1.89 -3.41 0.49; Cl -1.32 0.27 -1.79; Cl 1.42 0.91 1.72; I -1.90 1.21 1.71; H -0.09 1.24 2.06"}]}], "rates": {"°C": [100, 200, 300, 400], "log10_rate_constant_cm3_per_molecule_and_s": {"ωB97M-V": [-14.1, -14.1, -14.0, -14.0], "PW6B95-D3(BJ)": [-12.6, -12.9, -13.1, -13.1], "PBE0-D3(BJ)": [-11.9, -12.4, -12.6, -12.8], "r²SCAN-D4": [-11.3, -11.9, -12.2, -12.4], "range": [2.8, 2.2, 1.8, 1.6]}, "ωB97M-V_log10_chance_per_collision": [-4.5, -4.5, -4.5, -4.5], "ωB97M-V_limited_at_300_°C_by": "a saddle", "ωB97M-V_tunnelling_factor_at_the_highest_saddle": [1.0, 1.0, 1.0, 1.0]}, "run_times": ["search over shapes, conformers and spins, with the learned potential OrbMol-v2, 2 runs (27 atoms): 150 to 155 s each on 16 vCPUs (AMD EPYC).", "ωB97X-D3(BJ) relaxations and vibrations, and single points in four functionals, in PySCF, 2 runs (27 atoms): 5,583 to 6,794 s each on 16 vCPUs (AMD EPYC, Intel Xeon).", "search over shapes, conformers and spins, with the learned potential OrbMol-v2, 2 runs (2 atoms): 7 to 10 s each on 4 vCPUs (AMD EPYC, Intel Xeon).", "ωB97X-D3(BJ) relaxations and vibrations, and single points in four functionals, in PySCF, 2 runs (2 atoms): 8 to 11 s each on 4 vCPUs (AMD EPYC).", "search for a reaction's path, with the learned potential OrbMol-v2, 2 runs (29 atoms): 931 to 981 s each on 16 vCPUs (Intel Xeon).", "ωB97X-D3(BJ) saddle search and vibrations, and single points in four functionals, in PySCF (29 atoms): 10,531 s on 16 vCPUs (AMD EPYC)."]}